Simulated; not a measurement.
{"material": "P-4m2 CdZnTe₂(100) [zincblende (110)] on Fm-3m K₂O(110)", "family": "junctions of semiconductors and insulators", "design": {"substrate": "K2O", "film": "CdZnTe2", "fit": 1}, "method": "One abrupt interface between two stoichiometric slabs in vacuum, at 0 K, with the film strained to the substrate. Indices are on the axes of each space group's standard setting. Each crystal was relaxed beforehand in r²SCAN+rVV10 in VASP. The learned potential PET-MAD ranked its faces and endings, and with D3 chose the arrangement, and but for magnetic metals and some other magnets set the film's thinning and inner displacements and each slab's far face, which DFT holds as they are. r²SCAN+rVV10 in our DFT code (PAW, 480 eV, dipole correction) relaxed up to 6 Å on each side of the interface, and the same atoms of each slab alone, for up to three pairs of endings. The values are those of the pair with the highest work of separation less the cost of its two cuts, which is the potential's less what the bare slabs gain in DFT. Band edges are those of the unstrained bulk crystals in HSE06, plus any spin–orbit shift from r²SCAN in VASP, lined up by the atoms' potentials in each slab's middle, and followed to the interface along any field there.", "check_against_measurements": {"summary": "The valence offsets were compared with published measurements on 103 pairs, whatever face was measured, and the conduction offsets on 40, many of them derived from measured gaps. They were 0.91 and 0.93 eV off (root mean square). Half of the valence offsets were within 0.38 eV, but 19 missed by over 1 eV, and the worst by 3.9 eV. Sorted afterwards, those with a face that is said to be made neutral by a partly filled plane, or with a warning of a field, did no better than predicting no change, and those with a gap of over 6 eV were about 1.2 eV off. The work and the dipole are unchecked. About a fifth of the library was added after this comparison: most of its magnets, ordered alloys and semimetals, every crystal of over 24 atoms, and those with Pr, Nd or a noble gas.", "properties": {"valence offset": {"bar": "missed, with a mean error in a change of 0.92 eV, against a bar of 0.35 and 1.76 for predicting no change", "least_change_taken_as_resolved": "0.95 eV"}, "conduction offset": {"bar": "missed, with a mean error in a change of 0.70 eV, against a bar of 0.35 and 1.42 for predicting no change", "least_change_taken_as_resolved": "0.95 eV"}}}, "known_limit": "Our DFT code often warns that a k-mesh, which is shifted off Γ, lacks the crystal's symmetry. For 107 bulk crystals with that warning, the HSE06 gaps were within 0.1 eV of VASP's. Its effect on the slabs is untested.", "warnings": ["Under this face, CdZnTe₂'s ordered cell has planes with unlike shares of Cd and Zn, where a random alloy's are alike. So its bare levels and the values belong to this ordering and ending, and needn't be the alloy's.", "CdZnTe₂ is a small ordered cell, which stands for a crystal whose mixed atoms are usually disordered. Its gap and band edges may differ from a random one's by a few tenths of an eV.", "Nothing tests how far the two crystals would react in time, or whether this interface could be grown. Other faces, endings or oxygen contents can give very different values."], "caution": "Some of these results are doubtful; see the notes after them.", "substrate": {"formula": "K2O", "space_group": "Fm-3m", "lattice_lengths_A": [6.331, 6.331, 6.331], "face": "(110)", "cells_in_the_ending": 1, "outer_planes_before_relaxing": "K₂O, K₂O at 2.2 Å", "on_the_relaxed_bare_face": "each element's outermost atom lies at a depth of 0.0 Å for K and 0.3 Å for O", "hse06_gap_eV": 3.22, "r2scan_rvv10_gap_without_spin_orbit_coupling_eV": 2.21, "spin_orbit_coupling_included": false, "bare_ionisation_energy_eV": 3.22, "bare_electron_affinity_eV": 0.0}, "film": {"formula": "CdZnTe2", "space_group": "P-4m2", "lattice_lengths_A": [4.431, 4.431, 6.381], "face": "(100)", "cells_in_the_ending": 1, "outer_planes_before_relaxing": "ZnTe, CdTe at 2.2 Å", "on_the_relaxed_bare_face": "each element's outermost atom lies at a depth of 0.0 Å for Te, 0.8 Å for Zn and 2.3 Å for Cd", "note": "The lattice lengths are the unstrained crystal's, and the bare levels the strained film's.", "hse06_gap_eV": 1.53, "r2scan_rvv10_gap_without_spin_orbit_coupling_eV": 1.36, "spin_orbit_coupling_included": true, "bare_ionisation_energy_eV": 5.44, "bare_electron_affinity_eV": 3.91}, "fit": "1 cell of CdZnTe₂(100) on 1 of K₂O(110), with [010] along [1-10], in 28.3 Å² and 47 atoms; the film is strained by +1.1% and −0.8% in the plane and +0.2% along its normal", "values": {"valence_offset_eV": 1.03, "conduction_offset_eV": -0.66, "work_of_separation_J_per_m2": 1.12, "shortest_distance_across_A": 1.88, "interface_dipole_eV": 3.25, "alignment": "straddling (type I), with the lower conduction edge in CdZnTe₂ and the higher valence edge in CdZnTe₂"}, "standard_errors": {}, "definitions": {"valence_offset_eV": "The film's valence edge less the substrate's.", "conduction_offset_eV": "The film's conduction edge less the substrate's.", "work_of_separation_J_per_m2": "The energy to part the interface into two relaxed slabs, with the film still strained.", "shortest_distance_across_A": "The shortest distance between an atom of the substrate and one of the film.", "interface_dipole_eV": "How far joining raises the film's levels against the substrate's, from where a common vacuum level puts them."}, "search": ["the learned potential PET-MAD, with D3's dispersion, relaxed 32 placings of 2 pairs of endings, and has a work of separation of 1.24 J/m² for this one", "K₂O ends, before relaxing and in one cell of its face, in K₂O, K₂O at 2.2 Å", "CdZnTe₂ ends, before relaxing and in one cell of its face, in ZnTe, CdTe at 2.2 Å", "CdZnTe₂'s indices are on its ordered cell's axes, and its (100) is the (110) face of its parent zincblende"], "other_endings": ["in the same DFT with CdZnTe₂ ending in CdTe, ZnTe at 2.2 Å, which ranks 0.11 J/m² behind: valence offset +1.22 eV, conduction offset −0.46 eV, dipole +3.33 eV and work of separation 1.01 J/m², with a bare ionisation energy of 5.32 eV for CdZnTe₂ and Cd–O nearest across (its joined cell's furthest atom, of K, moved 0.68 Å)"], "bonding": "shortest distance across 1.88 Å (Zn–O, the film's atom first); contacts within 1.17 times their covalent radii and 0.7 Å of both atoms' shortest: Zn–O 3.5 per nm² at 1.88 Å, Te–K 14.1 per nm² at 3.19–3.88 Å, Cd–K 3.5 per nm² at 3.79 Å", "structure": {"cell_A": [[4.477, 0.0, 0.0], [0.0, 6.331, 0.0], [0.0, 0.0, 53.76]], "symbols": "K K O K K O K K O K K O K K O K K O K K O K K O K K O Cd Te Zn Te Cd Te Zn Te Cd Te Zn Te Cd Te Zn Te Cd Te Zn Te", "substrate_atoms": 27, "positions_from_the_learned_potential_A": [[2.24, 1.49, 6.67], [2.24, 4.84, 6.66], [4.47, 6.33, 6.94], [0.0, 4.73, 8.99], [4.47, 1.6, 8.99], [2.23, 3.17, 8.86], [2.24, 1.58, 11.21], [2.24, 4.75, 11.21], [0.0, 0.0, 11.21], [0.0, 4.75, 13.44], [0.0, 1.58, 13.44], [2.24, 3.17, 13.44], [2.24, 1.58, 15.68], [2.24, 4.75, 15.68], [0.0, 0.0, 15.68], [0.0, 4.75, 17.92], [0.0, 1.58, 17.92], [2.24, 3.17, 17.92], [2.24, 1.57, 20.04], [2.24, 4.75, 20.23], [0.0, 0.03, 20.2], [0.0, 4.69, 22.77], [4.48, 1.69, 22.16], [2.24, 3.08, 22.29], [2.24, 1.29, 24.16], [2.24, 4.95, 25.93], [4.48, 6.3, 24.9], [2.25, 4.06, 46.38], [0.01, 5.49, 47.1], [0.01, 0.4, 44.79], [2.25, 1.86, 44.73], [2.25, 3.6, 42.52], [0.02, 5.31, 42.52], [0.02, 0.44, 40.3], [2.26, 1.88, 40.3], [2.25, 3.6, 38.08], [0.02, 5.31, 38.08], [0.02, 0.44, 35.86], [2.26, 1.88, 35.86], [2.25, 3.6, 33.64], [0.02, 5.31, 33.64], [0.01, 0.39, 31.37], [2.25, 1.83, 31.5], [2.25, 3.74, 29.5], [0.01, 5.38, 29.07], [0.0, 0.79, 26.6], [2.24, 1.97, 27.27]], "relaxed_positions_A": [[2.24, 1.49, 6.67], [2.24, 4.84, 6.66], [4.47, 6.33, 6.94], [0.0, 4.73, 8.99], [4.47, 1.6, 8.99], [2.23, 3.17, 8.86], [2.24, 1.58, 11.21], [2.24, 4.75, 11.21], [0.0, 0.0, 11.21], [0.0, 4.75, 13.44], [0.0, 1.58, 13.44], [2.24, 3.17, 13.44], [2.24, 1.58, 15.68], [2.24, 4.75, 15.68], [0.0, 0.0, 15.68], [0.0, 4.75, 17.92], [0.0, 1.58, 17.92], [2.24, 3.17, 17.92], [2.24, 1.55, 20.05], [2.24, 4.74, 20.24], [0.0, 0.01, 20.17], [0.0, 4.65, 22.79], [4.48, 1.64, 22.18], [2.24, 3.07, 22.27], [2.24, 1.31, 24.17], [2.24, 4.99, 25.96], [4.48, 6.32, 24.88], [2.24, 4.06, 46.43], [0.0, 5.49, 47.14], [0.01, 0.4, 44.83], [2.25, 1.86, 44.77], [2.25, 3.6, 42.56], [0.01, 5.31, 42.57], [0.01, 0.43, 40.35], [2.25, 1.88, 40.34], [2.25, 3.6, 38.12], [0.01, 5.31, 38.13], [0.01, 0.43, 35.91], [2.25, 1.88, 35.91], [2.25, 3.6, 33.69], [0.01, 5.31, 33.69], [0.01, 0.39, 31.4], [2.25, 1.83, 31.53], [2.25, 3.75, 29.54], [0.01, 5.37, 29.11], [0.0, 0.84, 26.56], [2.24, 1.99, 27.28]], "largest_force_eV_per_A": 0.049}, "notes_on_the_results": {"warnings": ["The joined cell has rearranged, moving an atom of K in K₂O by 1.3 Å, and another search could end elsewhere."]}, "run_times": ["structure search with the learned potential PET-MAD and D3 (47 atoms): 95 s on 16 vCPUs (AMD EPYC).", "r²SCAN+rVV10 potentials and edges of a bulk crystal in our DFT code, 2 runs (3 to 4 atoms): 5 to 8 s each on 16 vCPUs (AMD EPYC).", "HSE06 band edges of a bulk crystal in our DFT code, 2 runs (3 to 4 atoms): 5 to 8 s each on 16 vCPUs (AMD EPYC).", "r²SCAN+rVV10 relaxation of a slab in our DFT code, 5 runs (20 to 47 atoms): 24 to 165 s each on 16 vCPUs (AMD EPYC, Intel Xeon).", "r²SCAN+rVV10 single point of a slab in our DFT code, 5 runs (20 to 47 atoms): 19 to 105 s each on 16 vCPUs (AMD EPYC, Intel Xeon)."]}